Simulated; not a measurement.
{"formula": "K2HfH6", "space_group": "P-62m", "property": "band gap", "method": {"name": "HSE06, without phonons or spin–orbit coupling, but for the values that name the coupling", "program": "dft", "known_error": "In our tests on crystals other than halides to which it gave 4 to 6 eV, HSE06 missed 14 measured band gaps by 0.4 eV on average, nearly always too narrow, and 28 edges of absorption by as much, either way."}, "notes": ["HSE06's band edges were sought on its k-mesh, at points where the ground state's bands lie at or near their edges, and where its own levels pointed to a narrower gap. So a place that symmetry doesn't fix is usually taken from those bands, and is only rough.", "The change that spin–orbit coupling makes to the gap is from HSE06 made self-consistent with it.", "Coordinates of k are in the reciprocal axes of the conventional cell."], "structure": {"cell": {"a": 6.318, "c": 3.257}, "sites": [["K", "2c", "1/3", "2/3", 0], ["Hf", "1b", 0, 0, 0.5], ["H", "3f", 0.1972, 0, 0], ["H", "3g", 0.6916, 0, 0.5]], "relaxed_in": "r²SCAN", "starting_structure": "a guess, made by putting other elements into another crystal's structure, and relaxing or resizing it with learned potentials"}, "values": {"band_gap_eV": 4.88, "gap_type": "indirect", "valence_top_at": "M", "conduction_bottom_at": "near k = (0.5, 0, 0.34)", "least_direct_gap_eV": 5.24, "least_direct_gap_at": "near k = (0.49, 0, 0.24)", "band_gap_with_spin_orbit_eV": 4.81, "least_direct_gap_with_spin_orbit_eV": 5.14}, "ground_state": {"method": "r²SCAN", "program": "dft", "energy_above_hull_meV_per_atom": 0, "band_gap_eV": 4.24, "band_gap_with_spin_orbit_eV": 4.14, "magnetic_order": "none"}, "run_times": {"this_property": ["HSE06 single point with band energies, 2 runs (9 atoms): 7 s (54 k-points, bands at 5 k-points) and 17 s (45 k-points, bands at 4 k-points) on 16 vCPUs.", "HSE06+SOC single point with band energies (9 atoms, 45 k-points, bands at 4 k-points): 83 s on 16 vCPUs (Intel Xeon).", "Together these used 29 vCPU-minutes."]}}